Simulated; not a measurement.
{"series": "added F (2 for each (1×1) cell), on bare (10-10) faces of the class: nitride", "what_changes": "the material, and with it the slab's cell and thickness", "about": "These values are gathered from the members' own records, and the series may have further members that aren't given here. A pair of members is compared in the methods that have both. The methods disagree on it if two put it in opposite orders, each by more than any stated margin, and it's otherwise too close to tell if one is within that margin. Signs are counted likewise. A percentage is null where the mean size is within the margin. Agreement between methods doesn't show that they're right.", "quantities": [{"quantity": "the mean energy of 1/2 F₂(g) → F(surface), in eV", "methods_and_checks": ["r²SCAN+rVV10, on the lowest structures that a search on learned potentials and DFT's relaxations found. A mean or a change counts from the starting surface. RPBE, rev-vdW-DF2 and HSE06 are single points on the r²SCAN+rVV10 structures and lattice, and of those only rev-vdW-DF2 has dispersion. The cell keeps the untreated lattice, so a modified layer can be strained. Energies have no zero-point, thermal or spin–orbit terms, and none is a barrier. These values haven't been checked against measurements."], "members": [{"member": "bare AlN(10-10), at 13.0 per nm²", "note": "Back bonds broken in the cell: 14. Added atoms that lie beneath a neighbour: 0. Atoms other than H, N, O, S and halogens that lie over 1.2 Å from the starting places that they best match: 3 Al (up to 3.9 Å; 3 lifted by over 1.5 Å, and at most 2.1). New bonds among the surface's own atoms: 3 N–N and 3 Al–N. DFT also reached a lower structure, which doesn't count, as N₂ had come off it. The lowest that doesn't count lies 0.17 eV a cell below this one (under 1% of the first reaction's size). Formed, and still on the surface: 1 N₃. Its own record lists a doubt.", "r²SCAN+rVV10": -4.13, "RPBE": -3.7, "rev-vdW-DF2": -3.92, "HSE06": -3.98}, {"member": "bare GaN(10-10), at 12.2 per nm²", "note": "Back bonds broken in the cell: 14. Added atoms that lie beneath a neighbour: 0. Atoms other than H, N, O, S and halogens that lie over 1.2 Å from the starting places that they best match: 3 Ga (up to 4.1 Å; 3 lifted by over 1.5 Å, and at most 2.2). New bonds among the surface's own atoms: 3 N–N and 3 Ga–N. Formed, and still on the surface: 1 N₃.", "r²SCAN+rVV10": -3.46, "RPBE": -3.07, "rev-vdW-DF2": -3.25, "HSE06": -3.32}], "agreement": {"margin": 0.03, "all methods": {"on_each_member's_sign": {"agree": 2, "disagree": 0}, "on_each_pair's_order": {"agree": 1, "disagree": 0}}, "RPBE against r²SCAN+rVV10": {"on_each_member's_sign": {"agree": 2, "disagree": 0}, "on_each_pair's_order": {"agree": 1, "disagree": 0}, "mean_difference": 0.41, "mean_absolute_difference_as_percent_of_the_mean_size": 10.8, "mean_absolute_difference_in_changes_between_members_as_percent_of_their_mean_size": 6.0}, "rev-vdW-DF2 against r²SCAN+rVV10": {"on_each_member's_sign": {"agree": 2, "disagree": 0}, "on_each_pair's_order": {"agree": 1, "disagree": 0}, "mean_difference": 0.21, "mean_absolute_difference_as_percent_of_the_mean_size": 5.5, "mean_absolute_difference_in_changes_between_members_as_percent_of_their_mean_size": 0.0}, "HSE06 against r²SCAN+rVV10": {"on_each_member's_sign": {"agree": 2, "disagree": 0}, "on_each_pair's_order": {"agree": 1, "disagree": 0}, "mean_difference": 0.145, "mean_absolute_difference_as_percent_of_the_mean_size": 3.8, "mean_absolute_difference_in_changes_between_members_as_percent_of_their_mean_size": 1.5}}}, {"quantity": "the rise of the vacuum level over the slab's inside, in eV", "methods_and_checks": ["r²SCAN+rVV10, on the lowest structures that a search on learned potentials and DFT's relaxations found. A mean or a change counts from the starting surface. RPBE, rev-vdW-DF2 and HSE06 are single points on the r²SCAN+rVV10 structures and lattice, and of those only rev-vdW-DF2 has dispersion. The cell keeps the untreated lattice, so a modified layer can be strained. Energies have no zero-point, thermal or spin–orbit terms, and none is a barrier. These values haven't been checked against measurements. A rebuilt layer's shift of levels depends on the structure that its search ended in, which all the methods share. In 76 such layers a second search moved it by a mean 22% (0.24 eV) in r²SCAN+rVV10, and by up to 2 eV, with a change of sign. It moved 78 plain overlayers' shifts by a mean 4%, and seven of those by 0.05 to 0.5 eV."], "members": [{"member": "bare AlN(10-10), at 13.0 per nm²", "note": "Its own record lists a doubt.", "r²SCAN+rVV10": 1.74, "RPBE": 1.74, "rev-vdW-DF2": 1.67, "HSE06": 1.9}, {"member": "bare GaN(10-10), at 12.2 per nm²", "r²SCAN+rVV10": 2.01, "RPBE": 2.0, "rev-vdW-DF2": 1.91, "HSE06": 2.21}], "agreement": {"margin": 0.03, "all methods": {"on_each_member's_sign": {"agree": 2, "disagree": 0}, "on_each_pair's_order": {"agree": 1, "disagree": 0}}, "RPBE against r²SCAN+rVV10": {"on_each_member's_sign": {"agree": 2, "disagree": 0}, "on_each_pair's_order": {"agree": 1, "disagree": 0}, "mean_difference": -0.005, "mean_absolute_difference_as_percent_of_the_mean_size": 0.3, "mean_absolute_difference_in_changes_between_members_as_percent_of_their_mean_size": 3.7}, "rev-vdW-DF2 against r²SCAN+rVV10": {"on_each_member's_sign": {"agree": 2, "disagree": 0}, "on_each_pair's_order": {"agree": 1, "disagree": 0}, "mean_difference": -0.085, "mean_absolute_difference_as_percent_of_the_mean_size": 4.5, "mean_absolute_difference_in_changes_between_members_as_percent_of_their_mean_size": 11.1}, "HSE06 against r²SCAN+rVV10": {"on_each_member's_sign": {"agree": 2, "disagree": 0}, "on_each_pair's_order": {"agree": 1, "disagree": 0}, "mean_difference": 0.18, "mean_absolute_difference_as_percent_of_the_mean_size": 9.6, "mean_absolute_difference_in_changes_between_members_as_percent_of_their_mean_size": 14.8}}}]}